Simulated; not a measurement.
{"property": "ideal tensile strength", "host": "Mo", "host_structure": "bcc", "load": "tension along [1 0 0]", "guest": "Os on 1 of 16 Mo sites", "cell": "Mo15Os", "series": ["The ideal strength of bcc Mo in tension along [1 0 0], with a guest on 1 of 16 Mo sites", "The ideal strength of bcc Mo in tension along [1 0 0], by its share of Os on Mo sites"], "definition": "The crystal is stretched along [1 0 0], which is z, with its atoms and the other five stresses relaxed. The x axis is along [0 1 0]. The guests form an ordered, neutral superlattice, whether or not so much would dissolve. Its planes of guests can set the peak, so a random solution's strength may be quite different. The ideal strength is the first peak of the true stress against the engineering strain, along a path that keeps the cell's periodicity and the symmetry that the load leaves. It is an upper bound for a crystal with no defects, and real ones usually fail far below it.", "method": "r²SCAN, PBEsol and RPBE each relaxed the crystal and followed its own path, in VASP 6.6.1 (a patched build), in a cell of 16 atoms with 432 k-points and Methfessel–Paxton smearing of 0.2 eV. All values are from plane waves to 600 eV and the PAW datasets Mo_sv_GW and Os_sv_GW. Stresses were corrected for the basis's Pulay stress. An optimiser of ours relaxed whatever the load's symmetry leaves free, until what was left should change the stress by about 1% or 0.02 GPa, though a point, even the peak, can be some 6% high where the crystal is about to give way. The highest point was then nudged, within that symmetry, and relaxed again more tightly. A fall of under 2% or 0.12 GPa isn't counted as a peak. The peak is the highest calculated point, so its strain can be off by half a step, and its stress can be about 2% low. The runs had no spin, and at the highest stress a start from parallel moments found no lower state. With no load, the cell was also relaxed from a shake, which found nothing over 0.015 eV lower. The pure host's path, on its own usual k-mesh, was tested near its highest stress, and further back if it was unstable there. The test took the phonons by finite displacements (Phonopy), at the 32 wavevectors of a supercell of 32 atoms with 216 k-points, and long waves in every direction from the elastic constants under that stress. It misses instabilities at other wavevectors, and any that has healed by that strain. Wavevectors are in the conventional cell's reciprocal vectors. There is no spin–orbit coupling, zero-point motion or temperature.", "known_errors": "Values of this sort haven't been checked against measurements. In a sample of cases, a finer k-mesh with less smearing moved most peaks by under 1%, but several metals' by up to 7%. Where a curve pauses, the mesh can also decide whether that pause counts as the first peak, and so change the value severalfold. Single points in a second code, our DFT code, on the same structures gave most peak stresses within 2%, and all over 1 GPa within 6%. A metal's first slope is less certain than its peak. In tests of a metal with a guest, the finer mesh moved changes from the pure host of under 20% by up to 2 percentage points, so a smaller change means little.", "peak_stress_GPa": {"r2SCAN": 28.5, "PBEsol": 26.3, "RPBE": 24.1}, "strain_at_the_peak_percent": {"r2SCAN": 12.5, "PBEsol": 11.2, "RPBE": 11.9}, "how_the_path_ends": {"r2SCAN, PBEsol and RPBE": "The stress passes through a smooth peak."}, "earlier_instability": "Whether a distortion that the path forbids sets in earlier wasn't tested. In r²SCAN, in the pure host, no tested phonon or long wave is clearly unstable at a strain of 12.5%, where the stress is 100% of its highest.", "pure_host_peak_stress_on_the_same_k_points_GPa": {"r2SCAN": 31.6, "PBEsol": 30.1, "RPBE": 27.4}, "change_from_the_pure_host_percent": {"PBEsol": -12.6, "RPBE": -12.0}, "agreement_on_the_change": "The methods agree on the sign. They span 2.9 percentage points, or 25% of their mean size.", "unstrained_crystal": {"space_group": "Pm-3m (221)", "conventional_cell_to_which_the_indices_refer_as_a_mean_over_the_supercell": {"r2SCAN": {"a_ang": 3.144}, "PBEsol": {"a_ang": 3.125}, "RPBE": {"a_ang": 3.169}}, "volume_that_the_guest_adds_good_to_about_1_r2SCAN_ang3": -1.7, "structure_r2SCAN": {"cell_ang": [[0.0, 6.289, 0.0], [6.289, 0.0, 0.0], [0.0, 0.0, -6.289]], "atoms_ang": ["Mo 1.580 4.709 -4.709", "Mo 4.709 1.580 -4.709", "Mo 0.000 0.000 -3.144", "Mo 1.580 1.580 -1.580", "Mo 3.144 0.000 0.000", "Mo 0.000 3.144 0.000", "Mo 1.580 1.580 -4.709", "Mo 3.144 3.144 -3.144", "Mo 4.709 1.580 -1.580", "Mo 1.580 4.709 -1.580", "Mo 3.144 3.144 0.000", "Mo 4.709 4.709 -4.709", "Mo 0.000 3.144 -3.144", "Mo 3.144 0.000 -3.144", "Mo 4.709 4.709 -1.580", "Os 0.000 0.000 0.000"]}}, "path_r2SCAN": {"columns": ["strain_percent", "stress_GPa", "energy_meV_per_atom", "volume_change_percent", "strain_along_x_percent", "strain_along_y_percent", "the_Mo–Mo_bond_that_stretches_most_ang"], "rows": ["0.0 | 0.0 | 0.0 | 0.0 | 0.0 | 0.0 | 3.16", "1.0 | 3.72 | 1.8 | 0.5 | -0.3 | -0.3 | 3.192", "2.5 | 9.08 | 11.0 | 1.2 | -0.6 | -0.6 | 3.24", "5.0 | 17.0 | 42.4 | 2.4 | -1.3 | -1.3 | 3.321", "7.5 | 23.0 | 89.8 | 3.4 | -1.9 | -1.9 | 3.404", "10.0 | 27.1 | 148.0 | 4.3 | -2.6 | -2.6 | 3.49", "11.2 | 28.1 | 179.7 | 4.6 | -3.0 | -3.0 | 3.535", "12.5 | 28.5 | 211.9 | 4.8 | -3.5 | -3.5 | 3.581", "13.8 | 27.8 | 243.6 | 4.9 | -4.0 | -4.0 | 3.624", "15.0 | 25.9 | 273.5 | 4.7 | -4.6 | -4.6 | 3.642"]}, "path_PBEsol_strain_percent_and_stress_GPa": "0.0 -0.01; 1.0 3.7; 2.5 8.96; 5.0 16.6; 7.5 22.1; 10.0 25.6; 11.2 26.3; 12.5 26.2; 15.0 22.2", "path_RPBE_strain_percent_and_stress_GPa": "0.0 0.02; 1.0 3.33; 2.5 8.08; 5.0 15.0; 7.5 20.1; 10.0 23.3; 11.2 24.0; 11.9 24.1; 12.5 24.0; 13.1 23.6; 13.8 23.0; 15.0 20.8", "at_the_highest_stress_r2SCAN": {"space_group": "P4/mmm (123)", "stresses_xx_yy_zz_yz_xz_xy_GPa_tension_positive": [-0.01, -0.01, 28.5, 0.0, 0.0, 0.0], "bonds_in_the_cell_with_their_lengths_unstrained_and_here_ang": ["4 Mo–Mo: 3.16 to 3.58", "2 Mo–Os: 3.14 to 3.54", "6 Mo–Mo: 3.14 to 3.54", "4 Mo–Mo: 3.13 to 3.49", "8 Mo–Mo: 2.72 to 2.79", "8 Mo–Mo: 2.71 to 2.77", "16 Mo–Mo: 2.73 to 2.79", "4 more sets", "12 Mo–Mo: 3.14 to 3.03", "4 Mo–Os: 3.14 to 3.03", "8 Mo–Mo: 3.16 to 3.04"], "structure": {"cell_ang": [[0.0, 6.07, 0.0], [6.07, 0.0, 0.0], [0.0, 0.0, -7.075]], "atoms_ang": ["Mo 1.518 4.552 -5.284", "Mo 4.552 1.518 -5.284", "Mo 0.000 0.000 -3.537", "Mo 1.518 1.518 -1.791", "Mo 3.035 0.000 0.000", "Mo 0.000 3.035 0.000", "Mo 1.518 1.518 -5.284", "Mo 3.035 3.035 -3.537", "Mo 4.552 1.518 -1.791", "Mo 1.518 4.552 -1.791", "Mo 3.035 3.035 0.000", "Mo 4.552 4.552 -5.284", "Mo 0.000 3.035 -3.537", "Mo 3.035 0.000 -3.537", "Mo 4.552 4.552 -1.791", "Os 0.000 0.000 0.000"]}}, "run_times": ["r²SCAN relaxation of the crystal, in VASP, 2 runs (1 atoms): 29 to 178 s each on 16 vCPUs (AMD EPYC).", "r²SCAN relaxations of the crystal with its guest, in VASP (16 atoms): 1,927 s on 32 vCPUs (AMD EPYC).", "r²SCAN relaxations along the path, in VASP, 4 runs (16 atoms): 1,251 to 1,591 s each on 32 vCPUs (AMD EPYC, Intel Xeon).", "r²SCAN relaxations along the path, in VASP, 2 runs (1 atoms): 404 to 839 s each on 16 vCPUs (AMD EPYC).", "r²SCAN phonons and stiffness of the unstrained crystal, in VASP (32 atoms): 2,504 s on 32 vCPUs (Intel Xeon).", "r²SCAN phonons and stiffness of the strained crystal, in VASP (32 atoms): 2,670 s on 32 vCPUs (Intel Xeon).", "r²SCAN single point at the peak, and a trial of moments, in VASP (16 atoms): 1,501 s on 32 vCPUs (AMD EPYC).", "PBEsol relaxation of the crystal, in VASP (16 atoms): 393 s on 32 vCPUs (Intel Xeon).", "PBEsol relaxations along the path, in VASP, 3 runs (16 atoms): 586 to 1,382 s each on 32 vCPUs (AMD EPYC).", "PBEsol relaxation of the crystal, in VASP (1 atoms): 20 s on 16 vCPUs (AMD EPYC).", "PBEsol relaxations along the path, in VASP (1 atoms): 135 s on 16 vCPUs (AMD EPYC).", "RPBE relaxation of the crystal, in VASP (16 atoms): 394 s on 32 vCPUs (AMD EPYC).", "RPBE relaxations along the path, in VASP, 2 runs (16 atoms): 980 to 1,374 s each on 32 vCPUs (AMD EPYC, Intel Xeon).", "RPBE relaxation of the crystal, in VASP (1 atoms): 20 s on 16 vCPUs (AMD EPYC).", "RPBE relaxations along the path, in VASP (1 atoms): 184 s on 16 vCPUs (AMD EPYC)."]}